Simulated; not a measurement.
{"formula": "ZnAl4O7", "space_group": "C2/c", "property": "effective masses", "method": {"name": "r²SCAN without spin–orbit coupling or phonons, as the bare bands' conductivity masses, averaged over each edge's carriers at 300 K", "program": "The DFT code and BoltzTraP2 26.3.1", "known_error": "We have no test on bands as narrow as its holes', whose masses depend strongly on the functional, and whose real carriers often hop as small polarons, while in our tests the electrons' masses of 12 semiconductors were 8% off HSE06's."}, "notes": ["A carrier's mass is the harmonic mean over directions.", "The distance to the next band is the least at one k-point, among the states within 0.1 eV of the edge.", "Coordinates of k are in the reciprocal axes of the conventional cell.", "The remaining notes are on the crystal's structure and ground state.", "The gap in r²SCAN is typically 20 to 30% too narrow, by our tests."], "caution": "Some of these results are doubtful; see the notes after them.", "values": {"electron_mass_mₑ": 0.42, "electron_masses_by_direction_mₑ": {"at 24° from the normal to the ab plane": 0.4, "along b": 0.43, "at 6° from [10−1]": 0.44}, "electron_density_of_states_mass_mₑ": 0.42, "effective_density_of_conduction_states_at_300_K_per_cm3": 6.7e+18, "conduction_bottom_at": "Γ", "distance_to_the_next_conduction_band_eV": 2.77, "hole_mass_mₑ": 12, "hole_masses_by_direction_mₑ": {"at 27° from the normal to the ab plane": 7.5, "along b": 11, "at 8° from [10−1]": 29}, "hole_density_of_states_mass_mₑ": 18, "effective_density_of_valence_states_at_300_K_per_cm3": 2e+21, "valence_top_at": "zone-boundary point k = (0.5, 0.5, −0.5)", "distance_to_the_next_valence_band_eV": 0.0}, "structure": {"cell": {"a": 12.597, "b": 8.923, "c": 5.134, "beta": 109.3}, "sites": [["Zn", "4e", 0, 0.18, 0.25], ["Al", "8f", 0.1127, 0.4368, 0.6646], ["Al", "8f", 0.1564, 0.087, 0.8236], ["O", "4e", 0, 0.4706, 0.25], ["O", "8f", 0.108, 0.2434, 0.61], ["O", "8f", 0.1091, 0.0705, 0.1068], ["O", "8f", 0.1957, 0.4419, 0.0324]], "relaxed_in": "r²SCAN", "starting_structure": "a guess, made by putting other elements into another crystal's structure, and relaxing or resizing it with learned potentials"}, "ground_state": {"method": "r²SCAN", "program": "dft", "energy_above_hull_meV_per_atom": 88, "magnetic_order": "none"}, "notes_on_the_results": {"notes": ["HSE06 puts the valence top at Γ, so the holes' masses may differ from these."]}, "run_times": {"this_property": ["r²SCAN single point with band energies, 6 runs (24 atoms, 36 k-points): from 7 s (bands at 42 k-points) to 26 s (bands at 320 k-points) on 16 vCPUs (AMD EPYC), summing to 90 s.", "r²SCAN single point with band energies (24 atoms, 36 k-points, bands at 1 k-point): 12 s on 4 vCPUs (AMD EPYC).", "BoltzTraP2, band interpolation and Boltzmann transport (24 atoms, 7 bands, 611 irreducible k-points): 21 s on 4 vCPUs (Intel Xeon).", "Together these used 26 vCPU-minutes."]}}